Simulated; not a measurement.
{"formula": "Fr5ReO6", "space_group": "C2/m", "property": "band gap", "method": {"name": "HSE06, without phonons or spin–orbit coupling, but for the values that name the coupling", "program": "dft", "known_error": "In our tests on 25 oxides of early transition metals to which it gave 2 to 4 eV, HSE06 missed the measured gap, mostly an edge of absorption, by 0.4 eV on average, and was usually too wide."}, "notes": ["HSE06's band edges were sought on its k-mesh, at points where the ground state's bands lie at or near their edges, and where its own levels pointed to a narrower gap. So a place that symmetry doesn't fix is usually taken from those bands, and is only rough.", "The change that spin–orbit coupling makes to the gap is from HSE06 made self-consistent with it.", "Coordinates of k are in the reciprocal axes of the conventional cell.", "The remaining notes are on the crystal's structure and ground state.", "Nearly all the compounds of Fr from which the hull is built are copies of like elements' compounds, so a missing competing phase is likelier than usual."], "structure": {"cell": {"a": 7.073, "b": 12.408, "c": 6.81, "beta": 109.32}, "sites": [["Fr", "2a", 0, 0, 0], ["Fr", "4g", 0, 0.3397, 0], ["Fr", "4h", 0, 0.1679, 0.5], ["Re", "2d", 0, 0.5, 0.5], ["O", "4i", 0.3391, 0, 0.6776], ["O", "8j", 0.1659, 0.3923, 0.6689]], "relaxed_in": "r²SCAN", "starting_structure": "a guess, made by putting other elements into another crystal's structure, with its cell estimated from like compounds, by learned potentials and a fit to DFT's volumes"}, "values": {"band_gap_eV": 3.1, "gap_type": "indirect", "valence_top_at": "near k = (0.13, 0, 0.32)", "conduction_bottom_at": "Γ", "least_direct_gap_eV": 3.13, "least_direct_gap_at": "Γ", "band_gap_with_spin_orbit_eV": 3.09, "least_direct_gap_with_spin_orbit_eV": 3.12}, "ground_state": {"method": "r²SCAN", "program": "dft", "energy_above_hull_meV_per_atom": 16, "band_gap_eV": 2.32, "band_gap_with_spin_orbit_eV": 2.32, "magnetic_order": "none"}, "run_times": {"this_property": ["HSE06 single point with band energies (12 atoms, 36 k-points, bands at 4 k-points): 23 s on 32 vCPUs (Intel Xeon).", "HSE06 single point with band energies (12 atoms, 18 k-points, bands at 1 k-point): 14 s on 16 vCPUs (Intel Xeon).", "HSE06+SOC single point with band energies (12 atoms, 18 k-points, bands at 1 k-point): 19 min on 16 vCPUs (Intel Xeon).", "Together these used 5.4 vCPU-hours."]}}